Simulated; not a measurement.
{"material": "P6₃/mmc Ti₂AlN(0001) on Cm B₄C(010)", "family": "metals on semiconductors and insulators", "design": {"substrate": "B4C", "film": "Ti2AlN", "fit": 1}, "method": "One abrupt interface between two stoichiometric slabs in vacuum, at 0 K, with the film strained to the substrate. Indices are on the axes of each space group's standard setting. Each crystal was relaxed beforehand in r²SCAN+rVV10 in VASP. The learned potential PET-MAD ranked its faces and endings, and with D3 chose the arrangement, and but for magnetic metals and some other magnets set the film's thinning and inner displacements and each slab's far face, which DFT holds as they are. r²SCAN+rVV10 in our DFT code (PAW, 480 eV, dipole correction) relaxed up to 6 Å on each side of the interface, and the same atoms of each slab alone, for up to three pairs of endings. The values are those of the pair with the highest work of separation less the cost of its two cuts, which is the potential's less what the bare slabs gain in DFT. That pair's bare substrate is then looked up in a table, made once beforehand, of the slabs that this library's calculations relaxed for the same cut of that face. The lowest in the same cell and on the same k-mesh is taken, unless one on another mesh, or in a smaller cell that tiles this one, is clearly lower. Any with more paired anions is passed over. The table's slab is run as it stands, in this cell and on this k-mesh, and here it's 0.24 J/m² lower than the search's own. So the work of separation, the substrate's bare levels and the dipole are that slab's. The bare film is the search's own, and may not be its lowest. The field that carries the joined cell's band edges to the interface is still fitted with the search's own slab. Band edges are those of the unstrained bulk crystals in HSE06, plus any spin–orbit shift, lined up by the atoms' potentials in each slab's middle, and followed to the interface along any field there.", "check_against_measurements": {"summary": "The barriers were compared with published measurements on 249 pairs, whatever face was measured and with a pair's two barriers related by its measured gap, and were 0.45 eV off for electrons and 0.53 for holes (root mean square), with the largest misses on wide gaps. Their differences between two substrates under one metal beat predicting none, though for electrons only narrowly without the gaps of over 5 eV, but those between two metals on one substrate didn't: they were 0.44 eV off against 0.38, though 70% of those measured at 0.2 eV or more had the right sign. The works were compared with those of 62 pairs, mostly from liquid drops on ceramics or glass and then raised by 28% (the median by which the solid metals' calculated surface energies exceed their liquids' measured surface tensions), and were 0.76 J/m² too high on average, most of all on nitrides, SiC and diamond, and their differences were worse than predicting none (1.04 against 0.54 J/m²). The dipole is unchecked. Where two metals' barriers were calculated to differ by 0.65 eV or more, the measured difference was typically a third of that, so a ranking of metals is the calculation's, and may not hold in real contacts. The 25 electron barriers that were calculated at 0.6 eV or less, with 1.5 eV or more for holes, were 0.5 eV too low on average. About a fifth of the library was added after this comparison: most of its magnets, ordered alloys and semimetals, every crystal of over 24 atoms, and those with Pr, Nd or a noble gas. Eleven electron barriers with those metals, seven of them Cr's, were then 0.77 eV off, or 0.43 without Cr on BN, which was 2.2 eV too low. Three more were stopped unfinished.", "properties": {"electron barrier": {"bar": "missed, with an error in a change of substrate of 0.63 eV, against a bar of 0.40 and 1.31 for predicting no change", "least_change_taken_as_resolved": "0.65 eV"}, "hole barrier": {"bar": "missed, with an error in a change of substrate of 0.80 eV, against a bar of 0.40 and 1.71 for predicting no change", "least_change_taken_as_resolved": "0.8 eV"}}, "failed": {"a barrier's change between two metals on one substrate": "an error of 0.44 eV, against a bar of 0.40 and 0.38 for predicting no change", "work of separation": "an error in a change of 1.04 J/m², against a bar of 0.45 and 0.54 for predicting no change"}}, "known_limit": "Against measurements of liquid metals on crystals with a gap, this method's works of separation did worse than predicting no change. They are those of ideal, clean faces, and can be many times the measured ones, above all on diamond, SiC and nitrides.", "warnings": ["B₄C is a small ordered cell, which stands for a crystal whose mixed atoms are usually disordered. Its gap and band edges may differ from a random one's by a few tenths of an eV.", "Real boron carbide's gap is much narrower than any ordered cell's.", "Nothing tests how far the two crystals would react in time, or whether this interface could be grown. Other faces, endings or oxygen contents can give very different values."], "caution": "Some of these results are doubtful; see the notes after them.", "substrate": {"formula": "B4C", "space_group": "Cm", "lattice_lengths_A": [8.747, 5.592, 5.041], "face": "(010)", "cells_in_the_ending": 1, "outer_planes_before_relaxing": "B₂, B₂ at 0.5 Å, B₄C₃ at 1.4 Å, B₂ at 2.3 Å", "on_the_relaxed_bare_face": "each element's outermost atom lies at a depth of 0.0 Å for B and 1.7 Å for C", "hse06_gap_eV": 3.78, "r2scan_rvv10_gap_without_spin_orbit_coupling_eV": 3.19, "spin_orbit_coupling_included": false, "bare_ionisation_energy_eV": 6.68, "bare_electron_affinity_eV": 2.9}, "film": {"formula": "Ti2AlN", "space_group": "P6_3/mmc", "lattice_lengths_A": [2.975, 2.975, 13.605], "face": "(0001)", "cells_in_the_ending": 1, "outer_planes_before_relaxing": "Ti, N at 1.2 Å, Ti at 2.3 Å", "on_the_relaxed_bare_face": "each element's outermost atom lies at a depth of 0.0 Å for Ti, 1.1 Å for N and 4.5 Å for Al", "note": "The lattice lengths are the unstrained crystal's, and the bare levels the strained film's.", "bare_work_function_eV": 4.89}, "fit": "15 cells of Ti₂AlN(0001) on 3 of B₄C(010), with [1-210] along [100], in 115.9 Å² and 390 atoms; the film is strained by +2.9% and −2.0% in the plane and −0.2% along its normal", "values": {"electron_barrier_eV": 2.31, "hole_barrier_eV": 1.48, "work_of_separation_J_per_m2": 4.39, "shortest_distance_across_A": 1.98, "interface_dipole_eV": -0.32}, "standard_errors": {"electron_barrier_eV": 0.08, "hole_barrier_eV": 0.08, "work_of_separation_J_per_m2": 0.29, "shortest_distance_across_A": 0.04, "interface_dipole_eV": 0.37}, "definitions": {"electron_barrier_eV": "The substrate's conduction edge less the Fermi level.", "hole_barrier_eV": "The Fermi level less the substrate's valence edge.", "work_of_separation_J_per_m2": "The energy to part the interface into two relaxed slabs, with the film still strained.", "shortest_distance_across_A": "The shortest distance between an atom of the substrate and one of the film.", "interface_dipole_eV": "How far joining raises the film's levels against the substrate's, from where a common vacuum level puts them.", "standard_errors": "Rough allowances for tied endings or joined cells, a field in a slab, charge in r²SCAN's bands or a semimetal's gap on the k-mesh. They aren't statistical, and leave out the method's own error."}, "search": ["the learned potential PET-MAD, with D3's dispersion, relaxed 64 placings of 4 pairs of endings, and has a work of separation of 5.16 J/m² for this one, against its own bare slabs", "B₄C ends, before relaxing and in one cell of its face, in B₂, B₂ at 0.5 Å, B₄C₃ at 1.4 Å, B₂ at 2.3 Å", "Ti₂AlN ends, before relaxing and in one cell of its face, in Ti, N at 1.2 Å, Ti at 2.3 Å"], "other_endings": ["with B₄C ending in B, B₂ at 0.5 Å, B at 1.0 Å, B₄C₃ at 1.9 Å (the cut goes through a plane of B₂, and leaves it partly filled, with B), the search's own cells rank 0.48 J/m² behind in the same DFT, and that pair was taken no further", "another pair of endings ties with the first, in this ranking or in the potential's alone, so its values could have come first"], "bonding": "shortest distance across 1.98 Å (Ti–B, the film's atom first); contacts within 1.17 times their covalent radii and 0.7 Å of both atoms' shortest: Ti–B 35.4 per nm² at 1.98–2.83 Å, Ti–C 4.3 per nm² at 2.20–2.66 Å", "structure": {"cell_A": [[-4.211, 7.666, 0.0], [-10.913, -7.666, 0.0], [0.0, 0.0, 43.2]], "symbols": "B B B B B B B B C C C B B B B B B B B B B B B C C C B B B B B B B B B B B B C C C B B B B B B B B B B B B C C C B B B B B B B B B B B B C C C B B B B B B B B B B B B C C C B B B B B B B B B B B B C C C B B B B B B B B B B B B C C C B B B B B B B B B B B B C C C B B B B B B B B B B B B C C C B B B B B B B B B B B B C C C B B B B B B B B B B B B C C C B B B B B B B B B B B B C C C B B B B B B B B B B B B C C C B B B B B B B B B B B B C C C B B B B B B B B B B B B C C C B B B B B B B B B B B B C C C B B B B B B B B B B B B C C C B B B B Al Ti N Ti Al Ti N Ti Al Ti N Ti Al Ti N Ti Al Ti N Ti Al Ti N Ti Al Ti N Ti Al Ti N Ti Al Ti N Ti Al Ti N Ti Al Ti N Ti Al Ti N Ti Al Ti N Ti Al Ti N Ti Al Ti N Ti Al Ti N Ti Al Ti N Ti Al Ti N Ti Al Ti N Ti Al Ti N Ti Al Ti N Ti Al Ti N Ti Al Ti N Ti Al Ti N Ti Al Ti N Ti Al Ti N Ti Al Ti N Ti Al Ti N Ti Al Ti N Ti Al Ti N Ti", "substrate_atoms": 270, "positions_from_the_learned_potential_A": [[-7.08, 4.87, 6.98], [-5.67, 5.7, 6.98], [-5.67, 4.17, 7.51], [-2.86, -1.26, 7.52], [-7.19, 3.76, 8.29], [-4.58, 5.27, 8.3], [-1.31, -0.84, 8.27], [-6.78, 1.48, 8.04], [-3.81, -2.36, 8.32], [-5.77, 0.56, 8.4], [-7.81, 2.39, 8.39], [-2.9, -1.08, 9.23], [-5.62, 4.01, 9.23], [-5.0, 1.02, 9.65], [-8.55, 1.91, 9.65], [-5.61, 5.76, 9.72], [-7.12, 4.85, 9.74], [-8.56, 0.2, 10.2], [-5.0, 2.72, 10.2], [-10.92, -7.66, 11.09], [-7.54, 1.41, 11.1], [-8.51, 2.93, 11.09], [-4.7, -2.35, 11.14], [-5.9, 1.5, 11.1], [-7.83, 4.38, 11.1], [-4.94, 6.26, 11.09], [-5.01, 2.73, 11.99], [-8.55, 0.19, 12.0], [-7.11, 4.85, 12.45], [-5.61, 5.76, 12.47], [-8.55, 1.92, 12.52], [-5.0, 1.02, 12.53], [-5.62, 4.02, 12.98], [-2.91, -1.1, 12.99], [-7.15, 3.83, 13.89], [-4.61, 5.25, 13.89], [-1.37, -0.89, 13.89], [-6.82, 1.49, 13.89], [-3.79, -2.33, 13.89], [-5.73, 0.56, 13.89], [-7.89, 2.44, 13.89], [-2.91, -1.1, 14.79], [-5.62, 4.02, 14.8], [-5.0, 1.02, 15.25], [-8.55, 1.92, 15.26], [-5.61, 5.76, 15.31], [-7.11, 4.85, 15.33], [-8.55, 0.19, 15.78], [-5.01, 2.73, 15.78], [-4.21, 7.66, 16.68], [-7.55, 1.42, 16.68], [-8.51, 2.94, 16.68], [-4.72, -2.35, 16.68], [-5.9, 1.51, 16.68], [-7.84, 4.39, 16.68], [-4.95, 6.27, 16.68], [-5.01, 2.73, 17.58], [-8.55, 0.19, 17.59], [-7.11, 4.85, 18.04], [-5.61, 5.76, 18.06], [-8.55, 1.92, 18.11], [-5.0, 1.02, 18.12], [-5.62, 4.02, 18.57], [-2.91, -1.1, 18.58], [-7.15, 3.85, 19.47], [-4.6, 5.25, 19.5], [-1.34, -0.91, 19.48], [-6.78, 1.48, 19.39], [-3.79, -2.34, 19.48], [-5.72, 0.52, 19.43], [-7.85, 2.43, 19.43], [-2.86, -1.11, 20.35], [-5.64, 4.04, 20.37], [-5.0, 0.98, 20.75], [-8.54, 1.89, 20.74], [-5.6, 5.75, 20.95], [-7.09, 4.87, 20.92], [-8.55, 0.13, 21.29], [-5.09, 2.71, 21.29], [-0.08, 0.0, 22.19], [-7.53, 1.32, 22.07], [-8.44, 2.96, 22.09], [-4.58, -2.51, 22.94], [-5.94, 1.37, 22.06], [-7.72, 4.33, 22.22], [-4.99, 6.28, 22.31], [-5.25, 2.58, 23.08], [-8.48, 0.25, 23.19], [-8.41, 1.98, 23.39], [-5.11, 0.82, 23.42], [-12.95, -2.79, 6.98], [-11.55, -1.96, 6.98], [-11.55, -3.5, 7.51], [-12.94, -1.26, 7.52], [-2.15, 3.76, 8.29], [-10.45, -2.39, 8.3], [-11.4, -0.84, 8.27], [-1.74, 1.48, 8.04], [-2.98, 5.3, 8.32], [-0.73, 0.56, 8.4], [-2.77, 2.39, 8.39], [-12.98, -1.08, 9.23], [-11.49, -3.66, 9.23], [-10.87, -6.65, 9.65], [-3.51, 1.91, 9.65], [-11.48, -1.91, 9.72], [-12.99, -2.82, 9.74], [-3.52, 0.2, 10.2], [-10.88, -4.94, 10.2], [-10.09, 0.01, 11.09], [-2.5, 1.41, 11.1], [-3.47, 2.93, 11.09], [-3.87, 5.32, 11.14], [-0.86, 1.5, 11.1], [-2.79, 4.38, 11.1], [-10.81, -1.41, 11.09], [-10.88, -4.93, 11.99], [-3.51, 0.19, 12.0], [-12.98, -2.82, 12.45], [-11.48, -1.91, 12.47], [-3.51, 1.92, 12.52], [-10.87, -6.65, 12.53], [-11.49, -3.64, 12.98], [-12.99, -1.1, 12.99], [-2.11, 3.83, 13.89], [-10.49, -2.41, 13.89], [-11.45, -0.89, 13.89], [-1.78, 1.49, 13.89], [-2.96, 5.34, 13.89], [-0.69, 0.56, 13.89], [-2.85, 2.44, 13.89], [-12.99, -1.1, 14.79], [-11.49, -3.64, 14.8], [-10.87, -6.65, 15.25], [-3.51, 1.92, 15.26], [-11.48, -1.91, 15.31], [-12.98, -2.82, 15.33], [-3.51, 0.19, 15.78], [-10.88, -4.93, 15.78], [-10.08, -0.0, 16.68], [-2.51, 1.42, 16.68], [-3.47, 2.94, 16.68], [-3.89, 5.32, 16.68], [-0.86, 1.51, 16.68], [-2.8, 4.39, 16.68], [-10.82, -1.4, 16.68], [-10.88, -4.93, 17.58], [-3.51, 0.19, 17.59], [-12.98, -2.82, 18.04], [-11.48, -1.91, 18.06], [-3.51, 1.92, 18.11], [-10.87, -6.65, 18.12], [-11.49, -3.64, 18.57], [-12.99, -1.1, 18.58], [-13.02, -3.81, 19.51], [-10.49, -2.41, 19.52], [-11.46, -0.91, 19.5], [-1.8, 1.47, 19.42], [-2.97, 5.33, 19.51], [-0.7, 0.56, 19.45], [-2.84, 2.45, 19.48], [-13.0, -1.11, 20.41], [-11.51, -3.61, 20.42], [-10.91, -6.61, 20.78], [-3.56, 1.96, 20.8], [-11.5, -1.9, 21.0], [-13.01, -2.81, 21.0], [-3.46, 0.21, 21.27], [-10.9, -4.88, 21.37], [-10.04, -0.06, 22.24], [-2.56, 1.51, 22.2], [-3.61, 3.01, 22.25], [-3.89, 5.42, 22.83], [-0.93, 1.56, 22.1], [-2.95, 4.42, 22.29], [-10.75, -1.43, 22.31], [-10.82, -4.94, 23.21], [-3.44, 0.24, 23.07], [-3.75, 1.93, 23.57], [-11.27, -6.63, 23.48], [-7.91, -2.79, 6.98], [-6.5, -1.96, 6.98], [-6.5, -3.5, 7.51], [-7.9, -1.26, 7.52], [-8.02, -3.9, 8.29], [-5.41, -2.39, 8.3], [-6.35, -0.84, 8.27], [-11.82, 1.48, 8.04], [-8.85, -2.36, 8.32], [-10.82, 0.56, 8.4], [-8.64, -5.28, 8.39], [-7.94, -1.08, 9.23], [-6.45, -3.66, 9.23], [-10.04, 1.02, 9.65], [-9.38, -5.76, 9.65], [-6.44, -1.91, 9.72], [-7.95, -2.82, 9.74], [-13.6, 0.2, 10.2], [-10.05, 2.72, 10.2], [-5.05, 0.01, 11.09], [-12.58, 1.41, 11.1], [-9.34, -4.74, 11.09], [-9.74, -2.35, 11.14], [-10.94, 1.5, 11.1], [-8.66, -3.28, 11.1], [-5.77, -1.41, 11.09], [-10.05, 2.73, 11.99], [-13.59, 0.19, 12.0], [-7.94, -2.82, 12.45], [-6.44, -1.91, 12.47], [-9.38, -5.74, 12.52], [-10.04, 1.02, 12.53], [-6.45, -3.64, 12.98], [-7.95, -1.1, 12.99], [-7.98, -3.83, 13.89], [-5.44, -2.41, 13.89], [-6.41, -0.89, 13.89], [-11.86, 1.49, 13.89], [-8.83, -2.33, 13.89], [-10.78, 0.56, 13.89], [-8.72, -5.23, 13.89], [-7.95, -1.1, 14.79], [-6.45, -3.64, 14.8], [-10.04, 1.02, 15.25], [-9.38, -5.74, 15.26], [-6.44, -1.91, 15.31], [-7.94, -2.82, 15.33], [-13.59, 0.19, 15.78], [-10.05, 2.73, 15.78], [-5.04, -0.0, 16.68], [-12.59, 1.42, 16.68], [-9.34, -4.73, 16.68], [-9.76, -2.35, 16.68], [-10.94, 1.51, 16.68], [-8.67, -3.28, 16.68], [-5.78, -1.4, 16.68], [-10.05, 2.73, 17.58], [-13.59, 0.19, 17.59], [-7.94, -2.82, 18.04], [-6.44, -1.91, 18.06], [-9.38, -5.74, 18.11], [-10.04, 1.02, 18.12], [-6.45, -3.64, 18.57], [-7.95, -1.1, 18.58], [-8.0, -3.82, 19.49], [-5.43, -2.43, 19.5], [-6.4, -0.93, 19.49], [-11.84, 1.49, 19.43], [-8.84, -2.34, 19.5], [-10.78, 0.54, 19.46], [-8.71, -5.23, 19.46], [-7.92, -1.14, 20.38], [-6.47, -3.66, 20.38], [-10.03, 0.99, 20.78], [-9.39, -5.73, 20.8], [-6.41, -1.98, 20.96], [-7.96, -2.81, 21.0], [-13.63, 0.2, 21.36], [-10.04, 2.72, 21.28], [-4.92, -0.19, 22.12], [-12.56, 1.44, 22.18], [-9.31, -4.66, 22.19], [-9.85, -2.45, 22.95], [-10.91, 1.49, 22.17], [-8.75, -3.23, 22.29], [-5.53, -1.6, 22.19], [-10.0, 2.75, 23.07], [-13.72, 0.33, 23.23], [-9.16, -5.62, 23.55], [-9.98, 1.07, 23.53], [-6.97, 2.4, 36.22], [-8.48, 1.57, 34.0], [-6.99, 0.72, 32.83], [-6.92, 2.43, 31.68], [-8.45, 1.58, 29.48], [-6.93, 2.5, 27.3], [-6.99, 0.7, 26.2], [-8.56, 1.5, 25.31], [-5.34, 4.95, 36.22], [-6.85, 4.12, 34.0], [-5.37, 3.27, 32.83], [-5.29, 4.98, 31.68], [-6.83, 4.14, 29.48], [-5.31, 5.03, 27.1], [-5.33, 3.35, 26.17], [-7.14, 4.03, 24.25], [-11.61, -0.16, 36.22], [-13.12, -0.99, 34.0], [-11.64, -1.84, 32.83], [-11.56, -0.13, 31.68], [-13.09, -0.97, 29.48], [-11.57, -0.18, 27.28], [-11.61, -1.84, 26.06], [-13.15, -1.06, 24.95], [-9.99, 2.4, 36.22], [-11.5, 1.57, 34.0], [-10.02, 0.72, 32.83], [-9.94, 2.43, 31.68], [-11.47, 1.58, 29.48], [-10.01, 2.46, 27.32], [-10.11, 0.69, 26.29], [-11.57, 1.58, 24.97], [-4.16, -2.71, 36.22], [-5.67, -3.54, 34.0], [-8.4, 3.27, 32.83], [-4.11, -2.69, 31.68], [-5.64, -3.53, 29.48], [-4.08, -2.67, 27.18], [-8.46, 3.31, 26.11], [-5.72, -3.5, 24.98], [-2.54, -0.16, 36.22], [-4.05, -0.99, 34.0], [-6.78, 5.83, 32.83], [-2.49, -0.13, 31.68], [-4.02, -0.97, 29.48], [-2.47, -0.18, 27.25], [-6.77, 5.81, 25.85], [-4.1, -0.95, 24.93], [-14.64, -0.16, 36.22], [-5.23, 6.68, 34.0], [-3.75, 5.83, 32.83], [-14.59, -0.13, 31.68], [-5.21, 6.69, 29.48], [-14.59, -0.2, 27.31], [-3.76, 5.8, 26.01], [-5.16, 6.64, 24.51], [-8.8, -5.27, 36.22], [-10.31, -6.1, 34.0], [-13.04, 0.72, 32.83], [-8.75, -5.24, 31.68], [-10.29, -6.09, 29.48], [-8.75, -5.22, 27.29], [-13.03, 0.65, 26.2], [-10.3, -6.11, 25.24], [-7.18, -2.71, 36.22], [-8.69, -3.54, 34.0], [-7.21, -4.39, 32.83], [-7.13, -2.69, 31.68], [-8.67, -3.53, 29.48], [-7.16, -2.66, 27.21], [-7.26, -4.39, 26.08], [-8.73, -3.56, 24.67], [-5.56, -0.16, 36.22], [-7.07, -0.99, 34.0], [-5.59, -1.84, 32.83], [-5.51, -0.13, 31.68], [-7.04, -0.97, 29.48], [-5.52, -0.16, 27.31], [-5.62, -1.8, 26.08], [-7.12, -0.91, 24.88], [-3.94, 2.4, 36.22], [-5.45, 1.57, 34.0], [-3.97, 0.72, 32.83], [-3.89, 2.43, 31.68], [-5.42, 1.58, 29.48], [-3.82, 2.45, 27.3], [-3.92, 0.71, 26.19], [-5.42, 1.65, 25.27], [-11.83, -5.27, 36.22], [-2.43, 1.57, 34.0], [-0.94, 0.72, 32.83], [-11.78, -5.24, 31.68], [-2.4, 1.58, 29.48], [-11.78, -5.21, 27.32], [-0.92, 0.66, 26.28], [-2.27, 1.49, 25.02], [-10.21, -2.71, 36.22], [-11.72, -3.54, 34.0], [-10.24, -4.39, 32.83], [-10.16, -2.69, 31.68], [-11.69, -3.53, 29.48], [-10.13, -2.65, 27.2], [-10.23, -4.34, 26.15], [-11.63, -3.51, 24.88], [-8.59, -0.16, 36.22], [-10.1, -0.99, 34.0], [-8.62, -1.84, 32.83], [-8.54, -0.13, 31.68], [-10.07, -0.97, 29.48], [-8.54, -0.17, 27.31], [-8.63, -1.81, 25.99], [-10.09, -0.9, 24.77], [-13.23, -2.71, 36.22], [-3.83, 4.12, 34.0], [-2.35, 3.27, 32.83], [-13.18, -2.69, 31.68], [-3.8, 4.14, 29.48], [-13.17, -2.71, 27.21], [-2.29, 3.26, 26.05], [-3.77, 3.99, 24.77]], "relaxed_positions_A": [[-7.08, 4.87, 6.98], [-5.67, 5.7, 6.98], [-5.67, 4.17, 7.51], [-2.86, -1.26, 7.52], [-7.19, 3.76, 8.29], [-4.58, 5.27, 8.3], [-1.31, -0.84, 8.27], [-6.78, 1.48, 8.04], [-3.81, -2.36, 8.32], [-5.77, 0.56, 8.4], [-7.81, 2.39, 8.39], [-2.9, -1.08, 9.23], [-5.62, 4.01, 9.23], [-5.0, 1.02, 9.65], [-8.55, 1.91, 9.65], [-5.61, 5.76, 9.72], [-7.12, 4.85, 9.74], [-8.56, 0.2, 10.2], [-5.0, 2.72, 10.2], [-10.92, -7.66, 11.09], [-7.54, 1.41, 11.1], [-8.51, 2.93, 11.09], [-4.7, -2.35, 11.14], [-5.9, 1.5, 11.1], [-7.83, 4.38, 11.1], [-4.94, 6.26, 11.09], [-5.01, 2.73, 11.99], [-8.55, 0.19, 12.0], [-7.11, 4.85, 12.45], [-5.61, 5.76, 12.47], [-8.55, 1.92, 12.52], [-5.0, 1.02, 12.53], [-5.62, 4.02, 12.98], [-2.91, -1.1, 12.99], [-7.15, 3.83, 13.89], [-4.61, 5.25, 13.89], [-1.37, -0.89, 13.89], [-6.82, 1.49, 13.89], [-3.79, -2.33, 13.89], [-5.73, 0.56, 13.89], [-7.89, 2.44, 13.89], [-2.91, -1.1, 14.79], [-5.62, 4.02, 14.8], [-5.0, 1.02, 15.25], [-8.55, 1.92, 15.26], [-5.61, 5.76, 15.31], [-7.11, 4.85, 15.33], [-8.55, 0.19, 15.78], [-5.01, 2.73, 15.78], [-4.21, 7.66, 16.68], [-7.55, 1.42, 16.68], [-8.51, 2.94, 16.68], [-4.72, -2.35, 16.68], [-5.9, 1.51, 16.68], [-7.84, 4.39, 16.68], [-4.95, 6.27, 16.68], [-5.01, 2.73, 17.58], [-8.55, 0.19, 17.59], [-7.11, 4.85, 18.04], [-5.61, 5.76, 18.06], [-8.55, 1.92, 18.11], [-5.0, 1.02, 18.12], [-5.62, 4.02, 18.57], [-2.91, -1.1, 18.58], [-7.15, 3.85, 19.48], [-4.61, 5.25, 19.5], [-1.36, -0.91, 19.48], [-6.8, 1.47, 19.42], [-3.79, -2.33, 19.49], [-5.73, 0.52, 19.44], [-7.86, 2.43, 19.43], [-2.86, -1.12, 20.36], [-5.63, 4.02, 20.37], [-4.99, 0.95, 20.77], [-8.55, 1.9, 20.75], [-5.59, 5.76, 20.95], [-7.09, 4.85, 20.96], [-8.55, 0.13, 21.31], [-5.08, 2.7, 21.3], [-0.06, -0.01, 22.18], [-7.52, 1.33, 22.07], [-8.44, 2.97, 22.1], [-4.7, -2.7, 22.96], [-5.92, 1.38, 22.07], [-7.68, 4.34, 22.31], [-4.98, 6.31, 22.31], [-5.23, 2.57, 23.08], [-8.48, 0.25, 23.17], [-8.37, 1.97, 23.39], [-5.1, 0.81, 23.41], [-12.95, -2.79, 6.98], [-11.55, -1.96, 6.98], [-11.55, -3.5, 7.51], [-12.94, -1.26, 7.52], [-2.15, 3.76, 8.29], [-10.45, -2.39, 8.3], [-11.4, -0.84, 8.27], [-1.74, 1.48, 8.04], [-2.98, 5.3, 8.32], [-0.73, 0.56, 8.4], [-2.77, 2.39, 8.39], [-12.98, -1.08, 9.23], [-11.49, -3.66, 9.23], [-10.87, -6.65, 9.65], [-3.51, 1.91, 9.65], [-11.48, -1.91, 9.72], [-12.99, -2.82, 9.74], [-3.52, 0.2, 10.2], [-10.88, -4.94, 10.2], [-10.09, 0.01, 11.09], [-2.5, 1.41, 11.1], [-3.47, 2.93, 11.09], [-3.87, 5.32, 11.14], [-0.86, 1.5, 11.1], [-2.79, 4.38, 11.1], [-10.81, -1.41, 11.09], [-10.88, -4.93, 11.99], [-3.51, 0.19, 12.0], [-12.98, -2.82, 12.45], [-11.48, -1.91, 12.47], [-3.51, 1.92, 12.52], [-10.87, -6.65, 12.53], [-11.49, -3.64, 12.98], [-12.99, -1.1, 12.99], [-2.11, 3.83, 13.89], [-10.49, -2.41, 13.89], [-11.45, -0.89, 13.89], [-1.78, 1.49, 13.89], [-2.96, 5.34, 13.89], [-0.69, 0.56, 13.89], [-2.85, 2.44, 13.89], [-12.99, -1.1, 14.79], [-11.49, -3.64, 14.8], [-10.87, -6.65, 15.25], [-3.51, 1.92, 15.26], [-11.48, -1.91, 15.31], [-12.98, -2.82, 15.33], [-3.51, 0.19, 15.78], [-10.88, -4.93, 15.78], [-10.08, -0.0, 16.68], [-2.51, 1.42, 16.68], [-3.47, 2.94, 16.68], [-3.89, 5.32, 16.68], [-0.86, 1.51, 16.68], [-2.8, 4.39, 16.68], [-10.82, -1.4, 16.68], [-10.88, -4.93, 17.58], [-3.51, 0.19, 17.59], [-12.98, -2.82, 18.04], [-11.48, -1.91, 18.06], [-3.51, 1.92, 18.11], [-10.87, -6.65, 18.12], [-11.49, -3.64, 18.57], [-12.99, -1.1, 18.58], [-13.03, -3.8, 19.51], [-10.49, -2.4, 19.53], [-11.47, -0.9, 19.51], [-1.79, 1.49, 19.43], [-2.97, 5.35, 19.51], [-0.71, 0.56, 19.44], [-2.85, 2.46, 19.47], [-13.0, -1.1, 20.41], [-11.52, -3.61, 20.42], [-10.89, -6.62, 20.78], [-3.54, 1.95, 20.8], [-11.5, -1.9, 21.03], [-13.03, -2.8, 21.02], [-3.44, 0.18, 21.29], [-10.91, -4.87, 21.36], [-10.07, -0.07, 22.27], [-2.54, 1.49, 22.18], [-3.59, 2.99, 22.24], [-3.97, 5.39, 22.91], [-0.9, 1.56, 22.11], [-2.98, 4.43, 22.33], [-10.82, -1.43, 22.43], [-10.85, -4.87, 23.17], [-3.4, 0.25, 23.09], [-3.72, 1.92, 23.57], [-11.16, -6.6, 23.46], [-7.91, -2.79, 6.98], [-6.5, -1.96, 6.98], [-6.5, -3.5, 7.51], [-7.9, -1.26, 7.52], [-8.02, -3.9, 8.29], [-5.41, -2.39, 8.3], [-6.35, -0.84, 8.27], [-11.82, 1.48, 8.04], [-8.85, -2.36, 8.32], [-10.82, 0.56, 8.4], [-8.64, -5.28, 8.39], [-7.94, -1.08, 9.23], [-6.45, -3.66, 9.23], [-10.04, 1.02, 9.65], [-9.38, -5.76, 9.65], [-6.44, -1.91, 9.72], [-7.95, -2.82, 9.74], [-13.6, 0.2, 10.2], [-10.05, 2.72, 10.2], [-5.05, 0.01, 11.09], [-12.58, 1.41, 11.1], [-9.34, -4.74, 11.09], [-9.74, -2.35, 11.14], [-10.94, 1.5, 11.1], [-8.66, -3.28, 11.1], [-5.77, -1.41, 11.09], [-10.05, 2.73, 11.99], [-13.59, 0.19, 12.0], [-7.94, -2.82, 12.45], [-6.44, -1.91, 12.47], [-9.38, -5.74, 12.52], [-10.04, 1.02, 12.53], [-6.45, -3.64, 12.98], [-7.95, -1.1, 12.99], [-7.98, -3.83, 13.89], [-5.44, -2.41, 13.89], [-6.41, -0.89, 13.89], [-11.86, 1.49, 13.89], [-8.83, -2.33, 13.89], [-10.78, 0.56, 13.89], [-8.72, -5.23, 13.89], [-7.95, -1.1, 14.79], [-6.45, -3.64, 14.8], [-10.04, 1.02, 15.25], [-9.38, -5.74, 15.26], [-6.44, -1.91, 15.31], [-7.94, -2.82, 15.33], [-13.59, 0.19, 15.78], [-10.05, 2.73, 15.78], [-5.04, -0.0, 16.68], [-12.59, 1.42, 16.68], [-9.34, -4.73, 16.68], [-9.76, -2.35, 16.68], [-10.94, 1.51, 16.68], [-8.67, -3.28, 16.68], [-5.78, -1.4, 16.68], [-10.05, 2.73, 17.58], [-13.59, 0.19, 17.59], [-7.94, -2.82, 18.04], [-6.44, -1.91, 18.06], [-9.38, -5.74, 18.11], [-10.04, 1.02, 18.12], [-6.45, -3.64, 18.57], [-7.95, -1.1, 18.58], [-7.99, -3.82, 19.49], [-5.44, -2.43, 19.5], [-6.41, -0.92, 19.5], [-11.87, 1.49, 19.45], [-8.84, -2.33, 19.51], [-10.79, 0.55, 19.46], [-8.72, -5.22, 19.46], [-7.93, -1.14, 20.39], [-6.47, -3.65, 20.38], [-10.04, 0.98, 20.79], [-9.39, -5.71, 20.81], [-6.42, -1.97, 20.98], [-7.96, -2.82, 21.01], [-13.61, 0.2, 21.36], [-10.04, 2.74, 21.3], [-4.88, -0.27, 22.15], [-12.58, 1.45, 22.19], [-9.32, -4.66, 22.2], [-9.86, -2.47, 22.94], [-10.91, 1.52, 22.19], [-8.73, -3.23, 22.33], [-5.57, -1.64, 22.29], [-9.95, 2.79, 23.1], [-13.68, 0.29, 23.2], [-9.26, -5.66, 23.54], [-9.98, 1.09, 23.53], [-6.96, 2.4, 36.26], [-8.46, 1.57, 34.04], [-6.98, 0.72, 32.87], [-6.9, 2.43, 31.72], [-8.44, 1.59, 29.52], [-6.93, 2.49, 27.31], [-6.99, 0.71, 26.21], [-8.56, 1.51, 25.31], [-5.33, 4.96, 36.26], [-6.84, 4.13, 34.04], [-5.36, 3.28, 32.87], [-5.28, 4.99, 31.72], [-6.82, 4.14, 29.52], [-5.31, 5.02, 27.12], [-5.35, 3.34, 26.17], [-7.08, 4.05, 24.41], [-11.6, -0.15, 36.26], [-13.11, -0.98, 34.04], [-11.63, -1.83, 32.87], [-11.55, -0.13, 31.72], [-13.08, -0.97, 29.52], [-11.57, -0.19, 27.3], [-11.6, -1.84, 26.04], [-13.14, -1.06, 24.96], [-9.98, 2.4, 36.26], [-11.49, 1.57, 34.04], [-10.01, 0.72, 32.87], [-9.93, 2.43, 31.72], [-11.46, 1.59, 29.52], [-10.01, 2.46, 27.34], [-10.11, 0.69, 26.3], [-11.62, 1.55, 25.01], [-4.15, -2.71, 36.26], [-5.66, -3.54, 34.04], [-8.39, 3.28, 32.87], [-4.1, -2.68, 31.72], [-5.63, -3.53, 29.52], [-4.09, -2.66, 27.19], [-8.47, 3.31, 26.13], [-5.75, -3.5, 24.99], [-2.53, -0.15, 36.26], [-4.04, -0.98, 34.04], [-6.77, 5.83, 32.87], [-2.48, -0.13, 31.72], [-4.01, -0.97, 29.52], [-2.49, -0.2, 27.27], [-6.78, 5.8, 25.83], [-4.14, -0.94, 24.91], [-14.63, -0.15, 36.26], [-5.22, 6.68, 34.04], [-3.74, 5.83, 32.87], [-14.58, -0.13, 31.72], [-5.2, 6.7, 29.52], [-14.58, -0.22, 27.31], [-3.75, 5.78, 26.03], [-5.2, 6.61, 24.58], [-8.79, -5.26, 36.26], [-10.3, -6.09, 34.04], [-13.03, 0.72, 32.87], [-8.74, -5.24, 31.72], [-10.28, -6.08, 29.52], [-8.75, -5.22, 27.33], [-13.04, 0.64, 26.22], [-10.31, -6.12, 25.28], [-7.17, -2.71, 36.26], [-8.68, -3.54, 34.04], [-7.2, -4.39, 32.87], [-7.12, -2.68, 31.72], [-8.66, -3.53, 29.52], [-7.17, -2.67, 27.22], [-7.27, -4.39, 26.08], [-8.75, -3.56, 24.71], [-5.55, -0.15, 36.26], [-7.06, -0.98, 34.04], [-5.58, -1.83, 32.87], [-5.5, -0.13, 31.72], [-7.03, -0.97, 29.52], [-5.52, -0.16, 27.33], [-5.63, -1.8, 26.09], [-7.1, -0.9, 24.9], [-3.93, 2.4, 36.26], [-5.44, 1.57, 34.04], [-3.96, 0.72, 32.87], [-3.88, 2.43, 31.72], [-5.41, 1.59, 29.52], [-3.83, 2.44, 27.33], [-3.94, 0.7, 26.2], [-5.44, 1.65, 25.25], [-11.82, -5.26, 36.26], [-2.42, 1.57, 34.04], [-0.93, 0.72, 32.87], [-11.77, -5.24, 31.72], [-2.39, 1.59, 29.52], [-11.79, -5.23, 27.34], [-0.94, 0.62, 26.31], [-2.27, 1.45, 25.06], [-10.2, -2.71, 36.26], [-11.71, -3.54, 34.04], [-10.23, -4.39, 32.87], [-10.15, -2.68, 31.72], [-11.68, -3.53, 29.52], [-10.13, -2.65, 27.22], [-10.24, -4.35, 26.16], [-11.65, -3.54, 24.89], [-8.58, -0.15, 36.26], [-10.09, -0.98, 34.04], [-8.6, -1.83, 32.87], [-8.53, -0.13, 31.72], [-10.06, -0.97, 29.52], [-8.55, -0.18, 27.31], [-8.63, -1.82, 25.98], [-10.13, -0.91, 24.75], [-13.22, -2.71, 36.26], [-3.82, 4.13, 34.04], [-2.34, 3.28, 32.87], [-13.17, -2.68, 31.72], [-3.79, 4.14, 29.52], [-13.17, -2.72, 27.22], [-2.29, 3.24, 26.06], [-3.81, 3.99, 24.82]], "largest_force_eV_per_A": 0.074}, "notes_on_the_results": {"warnings": ["Alone, the slab of B₄C has states deep in its gap, as a face that isn't fully reconstructed does. Its bare levels, the dipole and the work may therefore be far from a real surface's, and so may the line-up where the crystals hardly bond.", "Alone, the slab of B₄C has rearranged, moving an atom of B by 1.9 Å. Its bare levels are that slab's, and the work is measured against it.", "The method joins the film to the table's slab again only where under 0.5 J/m² of work is left, so this joined cell is the search's own, and may not be the lowest. A lower one would have a higher work, and could have another line-up and dipole.", "The comparison with measurements had each search's own bare slabs and joined cell, so it doesn't test a work that is found this way."]}, "run_times": ["structure search with the learned potential PET-MAD and D3 (390 atoms): 2,024 s on 16 vCPUs (Intel Xeon).", "r²SCAN+rVV10 potentials and edges of a bulk crystal in our DFT code (15 atoms): 5 s on 16 vCPUs (AMD EPYC).", "HSE06 band edges of a bulk crystal in our DFT code (15 atoms): 6 s on 16 vCPUs (AMD EPYC).", "r²SCAN+rVV10 relaxation of a slab in our DFT code, 5 runs (120 to 390 atoms): 126 to 1,549 s each on 16 vCPUs (AMD EPYC, Intel Xeon).", "r²SCAN+rVV10 single point of a slab in our DFT code, 2 runs (390 atoms): 446 to 509 s each on 60 vCPUs (Intel Xeon).", "r²SCAN+rVV10 single point of a slab in our DFT code, 3 runs (120 to 270 atoms): 170 to 322 s each on 16 vCPUs (AMD EPYC, Intel Xeon).", "r²SCAN+rVV10 single point of the table's slab in our DFT code (270 atoms): 160 s on 16 vCPUs (AMD EPYC).", "HSE06 band edges of B₄C, at listed points and over the zone, in our DFT code (15 atoms): 14 s on 16 vCPUs (AMD EPYC)."]}